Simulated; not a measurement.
{"material": "P2/c InNbO₄(010) on Pmmn CrSBr(001)", "family": "junctions of semiconductors and insulators", "design": {"substrate": "CrSBr", "film": "InNbO4", "fit": 1}, "method": "One abrupt interface between two stoichiometric slabs in vacuum, at 0 K, with the film strained to the substrate. Indices are on the axes of each space group's standard setting. Each crystal was relaxed beforehand in r²SCAN+rVV10 in VASP. The learned potential PET-MAD ranked its faces and endings, and with D3 chose the arrangement, and but for magnetic metals and some other magnets set the film's thinning and inner displacements and each slab's far face, which DFT holds as they are. r²SCAN+rVV10 in our DFT code (PAW, 480 eV, dipole correction) relaxed up to 6 Å on each side of the interface, and the same atoms of each slab alone, for up to three pairs of endings. The values are those of the pair with the highest work of separation less the cost of its two cuts, which is the potential's less what the bare slabs gain in DFT. Band edges are those of the unstrained bulk crystals in HSE06, plus any spin–orbit shift from r²SCAN in VASP, lined up by the atoms' potentials in each slab's middle, and followed to the interface along any field there.", "check_against_measurements": {"summary": "The valence offsets were compared with published measurements on 103 pairs, whatever face was measured, and the conduction offsets on 40, many of them derived from measured gaps. They were 0.91 and 0.93 eV off (root mean square). Half of the valence offsets were within 0.38 eV, but 19 missed by over 1 eV, and the worst by 3.9 eV. Sorted afterwards, those with a face that is said to be made neutral by a partly filled plane, or with a warning of a field, did no better than predicting no change, and those with a gap of over 6 eV were about 1.2 eV off. The work and the dipole are unchecked. About a fifth of the library was added after this comparison: most of its magnets, ordered alloys and semimetals, every crystal of over 24 atoms, and those with Pr, Nd or a noble gas.", "properties": {"valence offset": {"bar": "missed, with a mean error in a change of 0.92 eV, against a bar of 0.35 and 1.76 for predicting no change", "least_change_taken_as_resolved": "0.95 eV"}, "conduction offset": {"bar": "missed, with a mean error in a change of 0.70 eV, against a bar of 0.35 and 1.42 for predicting no change", "least_change_taken_as_resolved": "0.95 eV"}}}, "warnings": ["HSE06 can miss a magnet's gap by over 1 eV. It makes those of iron(III)'s and chromium(III)'s oxides too wide, and those of manganese(II)'s compounds too narrow.", "Nothing tests how far the two crystals would react in time, or whether this interface could be grown. Other faces, endings or oxygen contents can give very different values."], "substrate": {"formula": "CrSBr", "space_group": "Pmmn", "lattice_lengths_A": [3.525, 4.746, 7.974], "face": "(001)", "cells_in_the_ending": 1, "outer_planes_before_relaxing": "Br, Cr at 1.8 Å, S at 2.2 Å", "on_the_relaxed_bare_face": "each element's outermost atom lies at a depth of 0.0 Å for Br, 1.8 Å for Cr and 2.2 Å for S", "hse06_gap_eV": 1.73, "r2scan_rvv10_gap_without_spin_orbit_coupling_eV": 0.89, "spin_orbit_coupling_included": true, "bare_ionisation_energy_eV": 6.88, "bare_electron_affinity_eV": 5.14}, "film": {"formula": "InNbO4", "space_group": "P2/c", "lattice_lengths_A": [4.849, 5.783, 5.146], "face": "(010)", "cells_in_the_ending": 1, "outer_planes_before_relaxing": "O₂, In at 0.4 Å, Nb at 1.2 Å, O₂ at 1.6 Å", "on_the_relaxed_bare_face": "each element's outermost atom lies at a depth of 0.0 Å for O, 0.5 Å for In and 1.1 Å for Nb", "note": "The lattice lengths are the unstrained crystal's, and the bare levels the strained film's.", "hse06_gap_eV": 4.87, "r2scan_rvv10_gap_without_spin_orbit_coupling_eV": 3.82, "spin_orbit_coupling_included": true, "bare_ionisation_energy_eV": 7.83, "bare_electron_affinity_eV": 2.96}, "fit": "2 cells of InNbO₄(010) on 3 of CrSBr(001), with [100] along [010], in 50.2 Å² and 150 atoms; the film is strained by +2.9% and −2.3% in the plane and +0.1% along its normal", "values": {"valence_offset_eV": -0.5, "conduction_offset_eV": 2.63, "work_of_separation_J_per_m2": 0.26, "shortest_distance_across_A": 3.13, "interface_dipole_eV": 0.45, "alignment": "straddling (type I), with the lower conduction edge in CrSBr and the higher valence edge in CrSBr"}, "standard_errors": {}, "definitions": {"valence_offset_eV": "The film's valence edge less the substrate's.", "conduction_offset_eV": "The film's conduction edge less the substrate's.", "work_of_separation_J_per_m2": "The energy to part the interface into two relaxed slabs, with the film still strained.", "shortest_distance_across_A": "The shortest distance between an atom of the substrate and one of the film.", "interface_dipole_eV": "How far joining raises the film's levels against the substrate's, from where a common vacuum level puts them."}, "search": ["the learned potential PET-MAD, with D3's dispersion, relaxed 32 placings, and has a work of separation of 0.21 J/m² for this one", "CrSBr ends, before relaxing and in one cell of its face, in Br, Cr at 1.8 Å, S at 2.2 Å", "InNbO₄ ends, before relaxing and in one cell of its face, in O₂, In at 0.4 Å, Nb at 1.2 Å, O₂ at 1.6 Å", "the potential has no spin, and was given Al in place of Cr", "in the search, magnetic CrSBr kept its bulk's structure throughout"], "other_endings": [], "bonding": "shortest distance across 3.13 Å (O–Br, the film's atom first); contacts within 1.17 times their covalent radii and 0.7 Å of both atoms' shortest: none", "magnetism": ["bulk CrSBr is ferromagnetic, with 3.1 µB on Cr and 3.0 µB for each formula unit, which came lowest from 7 collinear starts in VASP's r²SCAN before it was relaxed, though another nearly ties with it; longer and non-collinear orders weren't tried, and the real crystal's may differ", "in our DFT code's spheres, which differ from VASP's, its magnetic atoms nearest the interface have 2.8 µB on Cr, against 2.8 µB on Cr at the bare face; inside the slab they have 2.8 µB on Cr", "CrSBr's spin–orbit shifts are for one arbitrary direction of its spins", "with spins started as in the bulk, the joined cell has 54.0 µB, and its parts 54.0"], "moments_of_the_structures_atoms_bohr_magnetons": [-0.0, 2.78, -0.11, -0.11, 2.78, -0.0, -0.0, 2.78, -0.11, -0.11, 2.78, -0.0, -0.0, 2.78, -0.11, -0.11, 2.79, -0.0, -0.0, 2.78, -0.11, -0.11, 2.78, -0.0, -0.0, 2.78, -0.11, -0.11, 2.78, -0.0, -0.0, 2.78, -0.11, -0.11, 2.77, -0.0, -0.0, 2.78, -0.11, -0.11, 2.78, -0.0, -0.0, 2.78, -0.11, -0.11, 2.78, -0.0, -0.0, 2.78, -0.11, -0.11, 2.77, -0.0, 0.0, 0.0, 0.0, 0.0, 0.0, 0.0, -0.0, -0.0, 0.0, -0.0, 0.0, -0.0, -0.0, 0.0, 0.0, 0.0, -0.0, -0.0, -0.0, -0.0, -0.0, -0.0, 0.0, -0.0, -0.0, -0.0, 0.0, 0.0, -0.0, -0.0, -0.0, -0.0, 0.0, -0.0, -0.0, -0.0, -0.0, -0.0, -0.0, 0.0, -0.0, -0.0, -0.0, 0.0, 0.0, 0.0, -0.0, -0.0, 0.0, 0.0, -0.0, -0.0, -0.0, -0.0, -0.0, -0.0, -0.0, 0.0, 0.0, 0.0, -0.0, -0.0, 0.0, -0.0, -0.0, -0.0, -0.0, -0.0, -0.0, 0.0, 0.0, -0.0, -0.0, -0.0, 0.0, -0.0, -0.0, -0.0, -0.0, -0.0, 0.0, -0.0, -0.0, -0.0, -0.0, -0.0, -0.0, 0.0, -0.0, -0.0, 0.0, -0.0, 0.0, 0.0, -0.0, -0.0], "structure": {"cell_A": [[0.0, 4.746, 0.0], [-10.576, 0.0, 0.0], [0.0, 0.0, 60.48]], "symbols": "Br Cr S S Cr Br Br Cr S S Cr Br Br Cr S S Cr Br Br Cr S S Cr Br Br Cr S S Cr Br Br Cr S S Cr Br Br Cr S S Cr Br Br Cr S S Cr Br Br Cr S S Cr Br O O In Nb O O O O Nb In O O O O In Nb O O O O Nb In O O O O In Nb O O O O Nb In O O O O In Nb O O O O Nb In O O O O In Nb O O O O Nb In O O O O In Nb O O O O Nb In O O O O In Nb O O O O Nb In O O O O In Nb O O O O Nb In O O", "substrate_atoms": 54, "positions_from_the_learned_potential_A": [[-7.05, 2.37, 7.21], [-5.29, 2.37, 8.99], [-5.29, 0.0, 9.39], [-7.05, 2.37, 10.6], [-7.05, 0.0, 11.0], [-5.29, 0.0, 12.78], [-7.05, 2.37, 15.18], [-5.29, 2.37, 16.96], [-5.29, 0.0, 17.37], [-7.05, 2.37, 18.57], [-7.05, 0.0, 18.98], [-5.29, 0.0, 20.76], [-7.05, 2.37, 23.16], [-5.29, 2.37, 24.94], [-5.29, 0.0, 25.34], [-7.05, 2.37, 26.55], [-7.05, 0.0, 26.95], [-5.29, 0.0, 28.73], [-3.53, 2.37, 7.21], [-1.76, 2.37, 8.99], [-1.76, 0.0, 9.39], [-3.53, 2.37, 10.6], [-3.53, 0.0, 11.0], [-1.76, 0.0, 12.78], [-3.53, 2.37, 15.18], [-1.76, 2.37, 16.96], [-1.76, 0.0, 17.37], [-3.53, 2.37, 18.57], [-3.53, 0.0, 18.98], [-1.76, 0.0, 20.76], [-3.53, 2.37, 23.16], [-1.76, 2.37, 24.94], [-1.76, 0.0, 25.34], [-3.53, 2.37, 26.55], [-3.53, 0.0, 26.95], [-1.76, 0.0, 28.73], [0.0, 2.37, 7.21], [-8.81, 2.37, 8.99], [-8.81, 0.0, 9.39], [0.0, 2.37, 10.6], [0.0, 0.0, 11.0], [-8.81, 0.0, 12.78], [0.0, 2.37, 15.18], [-8.81, 2.37, 16.96], [-8.81, 0.0, 17.37], [0.0, 2.37, 18.57], [0.0, 0.0, 18.98], [-8.81, 0.0, 20.76], [0.0, 2.37, 23.16], [-8.81, 2.37, 24.94], [-8.81, 0.0, 25.34], [0.0, 2.37, 26.55], [0.0, 0.0, 26.95], [-8.81, 0.0, 28.73], [-8.54, 1.24, 53.27], [-10.56, 3.52, 53.27], [-6.91, 0.0, 52.74], [-9.55, 2.38, 52.18], [-5.85, 1.33, 51.64], [-7.96, 3.42, 51.64], [-10.57, 3.41, 50.48], [-8.53, 1.34, 50.48], [-6.91, 2.37, 50.02], [-9.55, 0.0, 49.21], [-7.72, 3.6, 48.86], [-6.1, 1.15, 48.86], [-8.74, 1.14, 47.48], [-10.36, 3.61, 47.48], [-6.91, 0.0, 47.17], [-9.55, 2.37, 46.3], [-5.91, 1.34, 45.89], [-7.91, 3.4, 45.89], [-10.55, 3.4, 44.69], [-8.55, 1.35, 44.69], [-6.91, 2.37, 44.27], [-9.55, 4.75, 43.41], [-7.72, 3.61, 43.1], [-6.09, 1.14, 43.1], [-8.74, 1.14, 41.69], [-10.36, 3.61, 41.69], [-6.91, 0.0, 41.38], [-9.55, 2.37, 40.52], [-5.91, 1.34, 40.1], [-7.91, 3.4, 40.1], [-10.55, 3.4, 38.9], [-8.55, 1.35, 38.9], [-6.91, 2.37, 38.48], [-9.55, 4.75, 37.62], [-7.72, 3.61, 37.31], [-6.09, 1.14, 37.31], [-8.75, 1.14, 35.92], [-10.36, 3.61, 35.92], [-6.91, 0.0, 35.58], [-9.55, 2.37, 34.76], [-5.89, 1.34, 34.33], [-7.92, 3.41, 34.32], [-0.02, 3.43, 33.13], [-8.51, 1.33, 33.14], [-6.9, 2.37, 32.64], [-9.54, 4.74, 31.99], [-7.88, 3.51, 31.53], [-5.91, 1.23, 31.54], [-3.25, 1.24, 53.27], [-5.27, 3.52, 53.27], [-1.62, 0.0, 52.74], [-4.26, 2.38, 52.18], [-0.56, 1.33, 51.64], [-2.67, 3.42, 51.64], [-5.28, 3.41, 50.48], [-3.24, 1.34, 50.48], [-1.62, 2.37, 50.02], [-4.26, 0.0, 49.21], [-2.43, 3.6, 48.86], [-0.81, 1.15, 48.86], [-3.45, 1.14, 47.48], [-5.07, 3.61, 47.48], [-1.62, 0.0, 47.17], [-4.26, 2.37, 46.3], [-0.62, 1.34, 45.89], [-2.62, 3.4, 45.89], [-5.26, 3.4, 44.69], [-3.27, 1.35, 44.69], [-1.62, 2.37, 44.27], [-4.26, 4.75, 43.41], [-2.43, 3.61, 43.1], [-0.81, 1.14, 43.1], [-3.45, 1.14, 41.69], [-5.07, 3.61, 41.69], [-1.62, 0.0, 41.38], [-4.26, 2.37, 40.52], [-0.62, 1.34, 40.1], [-2.62, 3.4, 40.1], [-5.26, 3.4, 38.9], [-3.27, 1.35, 38.9], [-1.62, 2.37, 38.48], [-4.26, 4.75, 37.62], [-2.43, 3.61, 37.31], [-0.81, 1.14, 37.31], [-3.45, 1.14, 35.93], [-5.07, 3.6, 35.93], [-1.62, 0.0, 35.58], [-4.26, 2.38, 34.77], [-0.61, 1.35, 34.31], [-2.63, 3.4, 34.31], [-5.3, 3.42, 33.16], [-3.21, 1.32, 33.14], [-1.61, 2.37, 32.62], [-4.27, 4.74, 32.02], [-2.63, 3.51, 31.53], [-0.6, 1.24, 31.52]], "relaxed_positions_A": [[-7.05, 2.37, 7.21], [-5.29, 2.37, 8.99], [-5.29, 0.0, 9.39], [-7.05, 2.37, 10.6], [-7.05, 0.0, 11.0], [-5.29, 0.0, 12.78], [-7.05, 2.37, 15.18], [-5.29, 2.37, 16.96], [-5.29, 0.0, 17.37], [-7.05, 2.37, 18.57], [-7.05, 0.0, 18.98], [-5.29, 0.0, 20.76], [-7.05, 2.37, 23.16], [-5.29, 2.37, 24.94], [-5.29, -0.0, 25.35], [-7.05, 2.37, 26.56], [-7.05, -0.0, 26.98], [-5.26, -0.03, 28.75], [-3.53, 2.37, 7.21], [-1.76, 2.37, 8.99], [-1.76, 0.0, 9.39], [-3.53, 2.37, 10.6], [-3.53, 0.0, 11.0], [-1.76, 0.0, 12.78], [-3.53, 2.37, 15.18], [-1.76, 2.37, 16.96], [-1.76, 0.0, 17.37], [-3.53, 2.37, 18.57], [-3.53, 0.0, 18.98], [-1.76, 0.0, 20.76], [-3.53, 2.37, 23.16], [-1.76, 2.37, 24.93], [-1.76, 0.0, 25.33], [-3.52, 2.37, 26.54], [-3.51, -0.01, 26.95], [-1.76, 0.01, 28.72], [0.0, 2.37, 7.21], [-8.81, 2.37, 8.99], [-8.81, 0.0, 9.39], [0.0, 2.37, 10.6], [0.0, 0.0, 11.0], [-8.81, 0.0, 12.78], [0.0, 2.37, 15.18], [-8.81, 2.37, 16.96], [-8.81, 0.0, 17.37], [0.0, 2.37, 18.57], [0.0, 0.0, 18.98], [-8.81, 0.0, 20.76], [0.0, 2.37, 23.16], [-8.81, 2.37, 24.94], [-8.81, 0.0, 25.36], [-0.0, 2.38, 26.55], [-0.02, 0.01, 26.96], [-8.84, 0.03, 28.76], [-8.54, 1.24, 53.27], [-10.56, 3.51, 53.27], [-6.9, 0.0, 52.74], [-9.55, 2.37, 52.18], [-5.85, 1.33, 51.64], [-7.96, 3.42, 51.64], [-10.57, 3.41, 50.48], [-8.53, 1.34, 50.47], [-6.9, 2.37, 50.02], [-9.55, -0.0, 49.21], [-7.71, 3.6, 48.86], [-6.09, 1.15, 48.86], [-8.74, 1.14, 47.48], [-10.36, 3.61, 47.48], [-6.91, -0.0, 47.16], [-9.55, 2.37, 46.3], [-5.91, 1.34, 45.88], [-7.9, 3.4, 45.88], [-10.55, 3.4, 44.69], [-8.55, 1.34, 44.69], [-6.91, 2.37, 44.27], [-9.55, 4.74, 43.41], [-7.72, 3.61, 43.1], [-6.09, 1.14, 43.09], [-8.74, 1.14, 41.69], [-10.36, 3.61, 41.69], [-6.91, -0.0, 41.38], [-9.55, 2.37, 40.51], [-5.91, 1.34, 40.1], [-7.9, 3.4, 40.1], [-10.55, 3.4, 38.9], [-8.55, 1.34, 38.9], [-6.91, 2.37, 38.48], [-9.55, 4.74, 37.62], [-7.72, 3.61, 37.31], [-6.09, 1.14, 37.31], [-8.75, 1.15, 35.92], [-10.36, 3.6, 35.92], [-6.91, 0.0, 35.58], [-9.55, 2.37, 34.75], [-5.89, 1.34, 34.32], [-7.92, 3.41, 34.31], [-0.02, 3.43, 33.13], [-8.51, 1.32, 33.15], [-6.9, 2.37, 32.63], [-9.54, 4.75, 31.98], [-7.88, 3.51, 31.53], [-5.91, 1.23, 31.54], [-3.25, 1.24, 53.27], [-5.27, 3.51, 53.27], [-1.62, 0.0, 52.74], [-4.26, 2.37, 52.18], [-0.56, 1.33, 51.64], [-2.67, 3.42, 51.64], [-5.28, 3.41, 50.48], [-3.24, 1.34, 50.47], [-1.62, 2.37, 50.02], [-4.26, -0.0, 49.21], [-2.43, 3.6, 48.86], [-0.81, 1.15, 48.86], [-3.45, 1.14, 47.48], [-5.07, 3.61, 47.48], [-1.62, -0.0, 47.16], [-4.26, 2.37, 46.3], [-0.62, 1.34, 45.88], [-2.62, 3.4, 45.88], [-5.26, 3.4, 44.69], [-3.26, 1.34, 44.69], [-1.62, 2.37, 44.27], [-4.26, 4.74, 43.41], [-2.43, 3.61, 43.1], [-0.8, 1.14, 43.09], [-3.45, 1.14, 41.69], [-5.07, 3.61, 41.69], [-1.62, -0.0, 41.38], [-4.26, 2.37, 40.51], [-0.62, 1.34, 40.1], [-2.62, 3.4, 40.1], [-5.26, 3.4, 38.9], [-3.26, 1.34, 38.9], [-1.62, 2.37, 38.48], [-4.26, 4.74, 37.62], [-2.43, 3.61, 37.31], [-0.8, 1.14, 37.31], [-3.45, 1.15, 35.92], [-5.07, 3.6, 35.92], [-1.62, 0.0, 35.58], [-4.26, 2.37, 34.75], [-0.61, 1.34, 34.3], [-2.63, 3.41, 34.3], [-5.31, 3.43, 33.16], [-3.21, 1.32, 33.14], [-1.61, 2.37, 32.61], [-4.27, 4.74, 32.01], [-2.62, 3.5, 31.52], [-0.62, 1.24, 31.51]], "largest_force_eV_per_A": 0.036}, "notes_on_the_results": {"warnings": ["Real CrSBr is an antiferromagnet, whose ferromagnetic layers alternate in direction."]}, "run_times": ["structure search with the learned potential PET-MAD and D3 (150 atoms): 485 s on 16 vCPUs (AMD EPYC).", "r²SCAN+rVV10 potentials and edges of a bulk crystal in our DFT code, 2 runs (6 to 12 atoms): 7 to 9 s each on 16 vCPUs (AMD EPYC).", "HSE06 band edges of a bulk crystal in our DFT code, 2 runs (6 to 12 atoms): 10 to 20 s each on 16 vCPUs (AMD EPYC, Intel Xeon).", "r²SCAN+rVV10 relaxation of a slab in our DFT code, 3 runs (54 to 150 atoms): 17 to 1,322 s each on 16 vCPUs (AMD EPYC, Intel Xeon).", "r²SCAN+rVV10 single point of a slab in our DFT code (150 atoms): 336 s on 60 vCPUs (Intel Xeon).", "r²SCAN+rVV10 single point of a slab in our DFT code, 2 runs (54 to 96 atoms): 13 to 59 s each on 16 vCPUs (AMD EPYC, Intel Xeon)."]}